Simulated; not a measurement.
{"material": "P-6m2 NbN(10-11) on Pnma Sr₂Sn(001)", "family": "metals on semiconductors and insulators", "design": {"substrate": "Sr2Sn", "film": "NbN P-6m2", "fit": 1}, "method": "One abrupt interface between two stoichiometric slabs in vacuum, at 0 K, with the film strained to the substrate. Indices are on the axes of each space group's standard setting. Each crystal was relaxed beforehand in r²SCAN+rVV10 in VASP. The learned potential PET-MAD ranked its faces and endings, and with D3 chose the arrangement, and but for magnetic metals and some other magnets set the film's thinning and inner displacements and each slab's far face, which DFT holds as they are. r²SCAN+rVV10 in our DFT code (PAW, 480 eV, dipole correction) relaxed up to 6 Å on each side of the interface, and the same atoms of each slab alone, for up to three pairs of endings. The values are those of the pair with the highest work of separation less the cost of its two cuts, which is the potential's less what the bare slabs gain in DFT. Band edges are those of the unstrained bulk crystals in HSE06, plus any spin–orbit shift from r²SCAN in VASP, lined up by the atoms' potentials in each slab's middle, and followed to the interface along any field there.", "check_against_measurements": {"summary": "The barriers were compared with published measurements on 249 pairs, whatever face was measured and with a pair's two barriers related by its measured gap, and were 0.45 eV off for electrons and 0.53 for holes (root mean square), with the largest misses on wide gaps. Their differences between two substrates under one metal beat predicting none, though for electrons only narrowly without the gaps of over 5 eV, but those between two metals on one substrate didn't: they were 0.44 eV off against 0.38, though 70% of those measured at 0.2 eV or more had the right sign. The works were compared with those of 62 pairs, mostly from liquid drops on ceramics or glass and then raised by 28% (the median by which the solid metals' calculated surface energies exceed their liquids' measured surface tensions), and were 0.76 J/m² too high on average, most of all on nitrides, SiC and diamond, and their differences were worse than predicting none (1.04 against 0.54 J/m²). The dipole is unchecked. Where two metals' barriers were calculated to differ by 0.65 eV or more, the measured difference was typically a third of that, so a ranking of metals is the calculation's, and may not hold in real contacts. The 25 electron barriers that were calculated at 0.6 eV or less, with 1.5 eV or more for holes, were 0.5 eV too low on average. About a fifth of the library was added after this comparison: most of its magnets, ordered alloys and semimetals, every crystal of over 24 atoms, and those with Pr, Nd or a noble gas. Eleven electron barriers with those metals, seven of them Cr's, were then 0.77 eV off, or 0.43 without Cr on BN, which was 2.2 eV too low. Three more were stopped unfinished.", "properties": {"electron barrier": {"bar": "missed, with an error in a change of substrate of 0.63 eV, against a bar of 0.40 and 1.31 for predicting no change", "least_change_taken_as_resolved": "0.65 eV"}, "hole barrier": {"bar": "missed, with an error in a change of substrate of 0.80 eV, against a bar of 0.40 and 1.71 for predicting no change", "least_change_taken_as_resolved": "0.8 eV"}}, "failed": {"a barrier's change between two metals on one substrate": "an error of 0.44 eV, against a bar of 0.40 and 0.38 for predicting no change", "work of separation": "an error in a change of 1.04 J/m², against a bar of 0.45 and 0.54 for predicting no change"}}, "known_limit": "Against measurements of liquid metals on crystals with a gap, this method's works of separation did worse than predicting no change. They are those of ideal, clean faces, and can be many times the measured ones, above all on diamond, SiC and nitrides.", "warnings": ["Nothing tests how far the two crystals would react in time, or whether this interface could be grown. Other faces, endings or oxygen contents can give very different values."], "caution": "Some of these results are doubtful; see the notes after them.", "substrate": {"formula": "Sr2Sn", "space_group": "Pnma", "lattice_lengths_A": [8.388, 5.35, 10.078], "face": "(001)", "cells_in_the_ending": 1, "outer_planes_before_relaxing": "Sr, Sn at 0.7 Å, Sr at 1.1 Å, Sr at 2.6 Å", "on_the_relaxed_bare_face": "each element's outermost atom lies at a depth of 0.0 Å for Sr and 0.7 Å for Sn", "hse06_gap_eV": 0.53, "r2scan_rvv10_gap_without_spin_orbit_coupling_eV": 0.47, "spin_orbit_coupling_included": true, "bare_ionisation_energy_eV": 2.68, "bare_electron_affinity_eV": 2.16}, "film": {"formula": "NbN", "space_group": "P-6m2", "lattice_lengths_A": [2.948, 2.948, 2.873], "face": "(10-11)", "cells_in_the_ending": 1, "outer_planes_before_relaxing": "Nb, N at 0.3 Å, Nb at 1.9 Å, N at 2.2 Å", "on_the_relaxed_bare_face": "each element's outermost atom lies at a depth of 0.0 Å for Nb and 0.3 Å for N", "note": "The lattice lengths are the unstrained crystal's, and the bare levels the strained film's.", "bare_work_function_eV": 3.8}, "fit": "8 cells of NbN(10-11) on 2 of Sr₂Sn(001), with [11-2-3] along [100], in 89.8 Å² and 172 atoms; the film is strained by +1.9% and −2.9% in the plane and +0.3% along its normal", "values": {"electron_barrier_eV": 0.57, "hole_barrier_eV": -0.04, "work_of_separation_J_per_m2": 1.57, "shortest_distance_across_A": 2.74, "interface_dipole_eV": 1.08}, "standard_errors": {"electron_barrier_eV": 0.2, "hole_barrier_eV": 0.2, "interface_dipole_eV": 0.2}, "definitions": {"electron_barrier_eV": "The substrate's conduction edge less the Fermi level.", "hole_barrier_eV": "The Fermi level less the substrate's valence edge.", "work_of_separation_J_per_m2": "The energy to part the interface into two relaxed slabs, with the film still strained.", "shortest_distance_across_A": "The shortest distance between an atom of the substrate and one of the film.", "interface_dipole_eV": "How far joining raises the film's levels against the substrate's, from where a common vacuum level puts them.", "standard_errors": "Rough allowances for tied endings, a field in a slab, charge in r²SCAN's bands or a semimetal's gap on the k-mesh. They aren't statistical, and leave out the method's own error."}, "search": ["the learned potential PET-MAD, with D3's dispersion, relaxed 32 placings, and has a work of separation of 1.74 J/m² for this one", "Sr₂Sn ends, before relaxing and in one cell of its face, in Sr, Sn at 0.7 Å, Sr at 1.1 Å, Sr at 2.6 Å", "NbN ends, before relaxing and in one cell of its face, in Nb, N at 0.3 Å, Nb at 1.9 Å, N at 2.2 Å"], "other_endings": [], "bonding": "shortest distance across 2.74 Å (N–Sr, the film's atom first); contacts within 1.17 times their covalent radii and 0.7 Å of both atoms' shortest: N–Sr 1.1 per nm² at 2.74 Å, Nb–Sn 4.5 per nm² at 2.94–3.21 Å, Nb–Sr 13.4 per nm² at 3.20–3.88 Å", "structure": {"cell_A": [[0.0, 8.388, 0.0], [-10.701, 0.0, 0.0], [0.0, 0.0, 50.4]], "symbols": "Sr Sn Sr Sr Sn Sr Sr Sn Sr Sr Sn Sr Sr Sn Sr Sr Sn Sr Sr Sn Sr Sr Sn Sr Sr Sn Sr Sr Sn Sr Sr Sn Sr Sr Sn Sr Sr Sn Sr Sr Sn Sr Sr Sn Sr Sr Sn Sr Sr Sn Sr Sr Sn Sr Sr Sn Sr Sr Sn Sr N Nb N Nb N Nb N Nb N Nb N Nb N Nb N Nb N Nb N Nb N Nb N Nb N Nb N Nb N Nb N Nb N Nb N Nb N Nb N Nb N Nb N Nb N Nb N Nb N Nb N Nb N Nb N Nb N Nb N Nb N Nb N Nb N Nb N Nb N Nb N Nb N Nb N Nb N Nb N Nb N Nb N Nb N Nb N Nb N Nb N Nb N Nb N Nb N Nb N Nb N Nb N Nb N Nb N Nb N Nb N Nb", "substrate_atoms": 60, "positions_from_the_learned_potential_A": [[-1.34, 3.94, 6.64], [-4.01, 2.15, 7.38], [-4.02, 7.22, 7.35], [-1.34, 1.19, 9.05], [-1.34, 6.26, 9.27], [-4.01, 4.05, 10.12], [-4.01, 8.21, 11.49], [-1.34, 2.11, 12.24], [-1.34, 5.5, 12.57], [-4.01, 2.88, 14.06], [-4.01, 6.28, 14.39], [-1.34, 0.18, 15.14], [-1.34, 4.37, 16.53], [-4.01, 2.09, 17.28], [-4.01, 7.08, 17.61], [-1.34, 1.31, 19.1], [-1.34, 6.3, 19.43], [-4.01, 4.02, 20.18], [-4.01, 8.21, 21.57], [-1.34, 2.11, 22.31], [-1.34, 5.5, 22.65], [-4.01, 2.88, 24.13], [-4.01, 6.28, 24.47], [-1.34, 0.18, 25.22], [-1.48, 4.33, 26.51], [-3.92, 1.8, 27.18], [-3.59, 7.54, 29.24], [-1.01, 1.93, 29.57], [-1.2, 5.36, 29.74], [-4.47, 3.68, 29.73], [-6.69, 3.94, 6.64], [-9.36, 2.15, 7.38], [-9.37, 7.22, 7.35], [-6.69, 1.19, 9.05], [-6.69, 6.26, 9.27], [-9.36, 4.05, 10.12], [-9.36, 8.21, 11.49], [-6.69, 2.11, 12.24], [-6.69, 5.5, 12.57], [-9.36, 2.88, 14.06], [-9.36, 6.28, 14.39], [-6.69, 0.18, 15.14], [-6.69, 4.37, 16.53], [-9.36, 2.09, 17.28], [-9.36, 7.08, 17.61], [-6.69, 1.31, 19.1], [-6.69, 6.3, 19.43], [-9.36, 4.02, 20.18], [-9.36, 8.21, 21.57], [-6.69, 2.11, 22.31], [-6.69, 5.5, 22.65], [-9.36, 2.88, 24.13], [-9.36, 6.28, 24.47], [-6.69, 0.18, 25.22], [-6.5, 4.52, 26.41], [-9.35, 1.95, 27.16], [-9.61, 7.21, 27.95], [-6.95, 1.03, 29.24], [-6.58, 6.33, 29.35], [-8.83, 4.23, 29.47], [-9.16, 0.08, 43.76], [-7.28, 0.97, 43.52], [-8.45, 2.01, 41.94], [-9.21, 8.31, 41.64], [-7.7, 8.25, 40.02], [-8.46, 1.95, 39.72], [-6.95, 1.9, 38.12], [-7.72, 8.19, 37.8], [-8.88, 0.79, 36.19], [-6.97, 1.83, 35.89], [-8.14, 7.02, 34.26], [-8.91, 0.7, 33.92], [-7.41, 0.58, 32.36], [-5.47, 1.68, 32.14], [-1.13, 5.32, 43.76], [-9.96, 6.21, 43.52], [-0.42, 7.26, 41.94], [-1.18, 5.16, 41.64], [-10.37, 5.11, 40.02], [-0.44, 7.19, 39.72], [-9.63, 7.14, 38.12], [-10.39, 5.04, 37.8], [-0.85, 6.04, 36.21], [-9.64, 7.08, 35.89], [-0.11, 3.88, 34.31], [-0.86, 5.99, 33.98], [-10.05, 5.87, 32.46], [-8.15, 6.94, 32.03], [-9.16, 4.28, 43.76], [-7.28, 5.16, 43.52], [-8.45, 6.21, 41.94], [-9.21, 4.12, 41.64], [-7.7, 4.06, 40.02], [-8.46, 6.14, 39.72], [-6.95, 6.09, 38.12], [-7.72, 3.99, 37.8], [-8.88, 4.99, 36.21], [-6.97, 6.03, 35.89], [-8.13, 2.81, 34.28], [-8.89, 4.92, 33.96], [-7.42, 4.79, 32.41], [-5.48, 5.94, 32.06], [-1.13, 1.13, 43.76], [-9.96, 2.02, 43.52], [-0.42, 3.06, 41.94], [-1.18, 0.97, 41.64], [-10.37, 0.91, 40.02], [-0.44, 3.0, 39.72], [-9.63, 2.95, 38.12], [-10.39, 0.85, 37.8], [-0.85, 1.84, 36.2], [-9.64, 2.88, 35.89], [-0.11, 8.07, 34.27], [-0.86, 1.77, 33.94], [-10.1, 1.64, 32.38], [-8.16, 2.73, 32.13], [-3.81, 6.37, 43.76], [-1.93, 7.26, 43.52], [-3.09, 8.3, 41.94], [-3.85, 6.21, 41.64], [-2.35, 6.15, 40.02], [-3.11, 8.24, 39.72], [-1.6, 8.19, 38.12], [-2.37, 6.09, 37.8], [-3.53, 7.09, 36.21], [-1.61, 8.13, 35.9], [-2.78, 4.94, 34.31], [-3.55, 7.03, 33.98], [-2.07, 6.96, 32.49], [-0.18, 7.95, 32.04], [-3.81, 2.18, 43.76], [-1.93, 3.06, 43.52], [-3.09, 4.11, 41.94], [-3.85, 2.02, 41.64], [-2.35, 1.96, 40.02], [-3.11, 4.05, 39.72], [-1.6, 4.0, 38.12], [-2.37, 1.89, 37.8], [-3.53, 2.89, 36.2], [-1.62, 3.94, 35.9], [-2.79, 0.75, 34.3], [-3.54, 2.85, 33.95], [-2.03, 2.72, 32.37], [-0.11, 3.85, 32.12], [-6.49, 7.42, 43.76], [-4.61, 8.31, 43.52], [-5.77, 0.96, 41.94], [-6.53, 7.26, 41.64], [-5.02, 7.2, 40.02], [-5.79, 0.9, 39.72], [-4.28, 0.85, 38.12], [-5.04, 7.14, 37.8], [-6.21, 8.13, 36.2], [-4.3, 0.8, 35.9], [-5.47, 5.97, 34.29], [-6.23, 8.06, 33.95], [-4.73, 7.95, 32.41], [-2.82, 0.69, 32.15], [-6.49, 3.23, 43.76], [-4.61, 4.11, 43.52], [-5.77, 5.16, 41.94], [-6.53, 3.07, 41.64], [-5.02, 3.01, 40.02], [-5.79, 5.1, 39.72], [-4.28, 5.05, 38.12], [-5.04, 2.94, 37.8], [-6.21, 3.94, 36.2], [-4.3, 4.98, 35.9], [-5.46, 1.78, 34.29], [-6.21, 3.88, 33.94], [-4.71, 3.79, 32.38], [-2.77, 4.94, 32.11]], "relaxed_positions_A": [[-1.34, 3.94, 6.64], [-4.01, 2.15, 7.38], [-4.02, 7.22, 7.35], [-1.34, 1.19, 9.05], [-1.34, 6.26, 9.27], [-4.01, 4.05, 10.12], [-4.01, 8.21, 11.49], [-1.34, 2.11, 12.24], [-1.34, 5.5, 12.57], [-4.01, 2.88, 14.06], [-4.01, 6.28, 14.39], [-1.34, 0.18, 15.14], [-1.34, 4.37, 16.53], [-4.01, 2.09, 17.28], [-4.01, 7.08, 17.61], [-1.34, 1.31, 19.1], [-1.34, 6.3, 19.43], [-4.01, 4.02, 20.18], [-4.01, 8.21, 21.57], [-1.34, 2.11, 22.31], [-1.34, 5.5, 22.65], [-4.01, 2.88, 24.13], [-4.01, 6.28, 24.47], [-1.34, 0.18, 25.22], [-1.47, 4.33, 26.46], [-3.89, 1.79, 27.17], [-3.59, 7.47, 29.09], [-1.0, 1.87, 29.49], [-1.2, 5.29, 29.71], [-4.44, 3.69, 29.7], [-6.69, 3.94, 6.64], [-9.36, 2.15, 7.38], [-9.37, 7.22, 7.35], [-6.69, 1.19, 9.05], [-6.69, 6.26, 9.27], [-9.36, 4.05, 10.12], [-9.36, 8.21, 11.49], [-6.69, 2.11, 12.24], [-6.69, 5.5, 12.57], [-9.36, 2.88, 14.06], [-9.36, 6.28, 14.39], [-6.69, 0.18, 15.14], [-6.69, 4.37, 16.53], [-9.36, 2.09, 17.28], [-9.36, 7.08, 17.61], [-6.69, 1.31, 19.1], [-6.69, 6.3, 19.43], [-9.36, 4.02, 20.18], [-9.36, 8.21, 21.57], [-6.69, 2.11, 22.31], [-6.69, 5.5, 22.65], [-9.36, 2.88, 24.13], [-9.36, 6.28, 24.47], [-6.69, 0.18, 25.22], [-6.48, 4.61, 26.39], [-9.37, 1.92, 27.13], [-9.6, 7.16, 27.87], [-6.91, 1.06, 29.13], [-6.59, 6.34, 29.37], [-8.81, 4.17, 29.43], [-9.17, 0.08, 43.83], [-7.29, 0.97, 43.59], [-8.45, 2.02, 42.01], [-9.21, 8.31, 41.72], [-7.7, 8.25, 40.1], [-8.47, 1.95, 39.79], [-6.96, 1.9, 38.19], [-7.72, 8.19, 37.87], [-8.89, 0.79, 36.27], [-6.98, 1.83, 35.96], [-8.15, 7.0, 34.34], [-8.92, 0.69, 34.03], [-7.43, 0.56, 32.47], [-5.51, 1.67, 32.2], [-1.14, 5.33, 43.83], [-9.96, 6.21, 43.59], [-0.42, 7.26, 42.01], [-1.19, 5.17, 41.72], [-10.38, 5.11, 40.1], [-0.44, 7.19, 39.79], [-9.63, 7.14, 38.19], [-10.4, 5.04, 37.87], [-0.86, 6.04, 36.28], [-9.65, 7.08, 35.97], [-0.12, 3.86, 34.36], [-0.87, 5.98, 34.06], [-10.06, 5.87, 32.55], [-8.2, 6.93, 32.09], [-9.17, 4.28, 43.83], [-7.29, 5.16, 43.59], [-8.45, 6.21, 42.01], [-9.21, 4.12, 41.72], [-7.7, 4.06, 40.1], [-8.47, 6.15, 39.79], [-6.96, 6.1, 38.19], [-7.72, 3.99, 37.87], [-8.89, 4.98, 36.28], [-6.97, 6.03, 35.96], [-8.14, 2.81, 34.34], [-8.89, 4.92, 34.06], [-7.43, 4.8, 32.49], [-5.48, 5.9, 32.12], [-1.14, 1.13, 43.83], [-9.96, 2.02, 43.59], [-0.42, 3.06, 42.01], [-1.19, 0.97, 41.72], [-10.38, 0.91, 40.1], [-0.44, 3.0, 39.79], [-9.63, 2.95, 38.19], [-10.4, 0.85, 37.87], [-0.86, 1.84, 36.27], [-9.65, 2.88, 35.96], [-0.13, 8.06, 34.34], [-0.88, 1.77, 34.03], [-10.11, 1.65, 32.48], [-8.2, 2.71, 32.2], [-3.82, 6.37, 43.83], [-1.94, 7.26, 43.59], [-3.1, 8.31, 42.01], [-3.86, 6.21, 41.72], [-2.35, 6.16, 40.1], [-3.12, 8.24, 39.79], [-1.61, 8.19, 38.19], [-2.37, 6.09, 37.87], [-3.54, 7.09, 36.28], [-1.62, 8.13, 35.97], [-2.79, 4.92, 34.36], [-3.57, 7.02, 34.07], [-2.07, 6.95, 32.58], [-0.19, 7.94, 32.11], [-3.82, 2.18, 43.83], [-1.94, 3.07, 43.59], [-3.1, 4.11, 42.01], [-3.86, 2.02, 41.72], [-2.35, 1.96, 40.1], [-3.12, 4.05, 39.79], [-1.61, 4.0, 38.19], [-2.37, 1.9, 37.87], [-3.54, 2.89, 36.27], [-1.62, 3.93, 35.96], [-2.8, 0.73, 34.35], [-3.55, 2.84, 34.02], [-2.04, 2.72, 32.46], [-0.1, 3.85, 32.18], [-6.49, 7.42, 43.83], [-4.61, 8.31, 43.59], [-5.78, 0.97, 42.01], [-6.54, 7.26, 41.72], [-5.03, 7.21, 40.1], [-5.79, 0.9, 39.79], [-4.28, 0.85, 38.19], [-5.05, 7.14, 37.87], [-6.21, 8.14, 36.27], [-4.3, 0.8, 35.96], [-5.48, 5.95, 34.35], [-6.25, 8.05, 34.04], [-4.73, 7.95, 32.51], [-2.84, 0.65, 32.2], [-6.49, 3.23, 43.83], [-4.61, 4.11, 43.59], [-5.78, 5.16, 42.01], [-6.54, 3.07, 41.72], [-5.03, 3.01, 40.1], [-5.79, 5.1, 39.79], [-4.28, 5.05, 38.19], [-5.05, 2.95, 37.87], [-6.21, 3.94, 36.27], [-4.3, 4.98, 35.97], [-5.48, 1.77, 34.34], [-6.23, 3.88, 34.02], [-4.71, 3.8, 32.43], [-2.8, 4.95, 32.15]], "largest_force_eV_per_A": 0.06}, "notes_on_the_results": {"warnings": ["The Fermi level has reached r²SCAN's own valence band, whose carriers hold it back, so the barriers are less sure. The edges are read just behind the relaxed atoms.", "A negative barrier's size isn't reliable, since the edges were corrected after the charge had settled, and the k-mesh misses the band's extremum. It means that there is little or no barrier, and that the other is about the gap.", "The joined cell has rearranged, moving an atom of Sr in Sr₂Sn by 1.5 Å, and another search could end elsewhere."]}, "run_times": ["structure search with the learned potential PET-MAD and D3 (172 atoms): 272 s on 16 vCPUs (AMD EPYC).", "r²SCAN+rVV10 potentials and edges of a bulk crystal in our DFT code (12 atoms): 5 s on 16 vCPUs (AMD EPYC).", "HSE06 band edges of a bulk crystal in our DFT code (12 atoms): 15 s on 16 vCPUs (Intel Xeon).", "r²SCAN+rVV10 relaxation of a slab in our DFT code, 3 runs (60 to 172 atoms): 65 to 365 s each on 16 vCPUs (AMD EPYC).", "r²SCAN+rVV10 single point of a slab in our DFT code (172 atoms): 228 s on 60 vCPUs (AMD EPYC).", "r²SCAN+rVV10 single point of a slab in our DFT code, 2 runs (60 to 112 atoms): 60 to 80 s each on 16 vCPUs (AMD EPYC)."]}